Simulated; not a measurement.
{"formula": "YIn4", "space_group": "Imma", "property": "orbital make-up of the electronic states", "method": {"name": "r²SCAN, with Löwdin's projections of the states", "program": "our DFT code", "known_error": "In our tests on 61 crystals, our DFT code and VASP agreed within 0.05 eV on a centre and 1 point on a share nine times in ten, but another choice of orbitals often changes a share by 10 to 60% of itself, and typically moves a centre by 0.1 eV, or by 0.3 for an early metal's d and 0.7 for a metal's p."}, "notes": ["Our DFT code projects the states on free atoms' orbitals, made orthogonal by Löwdin's method, and our own script averages over energy, so counts and shares are approximate.", "A shell's centre is the mean energy of the middle 80% of its filled states, over all its element's atoms, and its marks are the means around their 10% and 90% points. Its count includes its share of the bonds, so a formally empty shell has one too.", "Energies are from the Fermi level, and states are counted down to −17 eV. A shell may have gaps between its marks, so its centre is a mean and needn't be a level. Weight in a distant band can pull a mark far out, and the centre too.", "Densities of states are of both spins, and are converged to about 5%, except beside narrow peaks and in dips. Those at the Fermi level are averaged over about 0.1 eV, so beside a steep edge they take in its tail.", "The rest of the states lies in shells that aren't named, such as most elements' outer s, or in no orbital, as between the atoms. Most metals' empty p shells aren't projected on, so their neighbours' counts and shares take in part of that weight.", "The d shell of Y is wide enough to take in part of the neighbours' states, so its weight in the filled states and at the Fermi level can be too high.", "These states are calculated without spin–orbit coupling, which would split In 5p."], "values": {"filled_shells": {"Y 4d": {"electrons_per_atom": 2.3, "centre_eV": -2.25, "lower_mark_eV": -5.9, "upper_mark_eV": -0.4}, "In 5s": {"electrons_per_atom": 1.1, "centre_eV": -5.41, "lower_mark_eV": -8.8, "upper_mark_eV": -1.5}, "In 5p": {"electrons_per_atom": 1.9, "centre_eV": -3.35, "lower_mark_eV": -7.6, "upper_mark_eV": -0.7}}, "states_at_the_fermi_level_per_eV_per_atom": 0.34, "mean_states_per_eV_per_atom_in_ranges_from_the_fermi_level": {"−1.5 to 0 eV": 0.44, "−0.3 to 0 eV": 0.39, "0 to 0.3 eV": 0.37, "0 to 1.5 eV": 0.49}, "shares_at_the_fermi_level_percent": {"In 5p": 48, "Y 4d": 27, "In 5s": 21, "the rest": 4}, "states_at_the_fermi_level_per_eV_per_atom_of_its_element": {"Y 4d": 0.46, "In 5s": 0.091, "In 5p": 0.21}}, "structure": {"cell": {"a": 4.798, "b": 6.642, "c": 15.705}, "sites": [["Y", "4e", 0, 0.25, 0.3992], ["In", "4a", 0, 0, 0], ["In", "4e", 0, 0.25, 0.6071], ["In", "8h", 0, 0.0087, 0.8032]], "relaxed_in": "r²SCAN", "starting_structure": "a guess, made by putting other elements into a structure that a learned potential had relaxed, and scaling its cell"}, "ground_state": {"method": "r²SCAN", "program": "our DFT code", "energy_above_hull_meV_per_atom": 59, "magnetic_order": "none"}, "notes_on_the_results": {"notes": ["Within 1.5 eV of the Fermi level the density of states, per eV and atom and averaged over about 0.1 eV, is highest (0.66) at the upper end of that range. Within 1.5 eV of the Fermi level it is lowest (0.34) at the Fermi level."]}, "run_times": {"this_property": ["Our DFT code, r²SCAN single point with density of states (10 atoms, 8×8×8 k-mesh, 14×14×14 k-mesh for the density of states): 43 s on 16 vCPUs (AMD EPYC)."]}}